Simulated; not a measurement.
{"series": "Diffusion of H along the (11-21)[1-100] symmetric tilt boundary of metals", "what_changes": "the host", "about": "These values are gathered from the members' own records, and the series may have further members that aren't given here. A pair of members is compared in the methods that have both. The methods disagree on it if two put it in opposite orders, each by more than any stated margin, and it's otherwise too close to tell if one is within that margin. Signs are counted likewise. A percentage is null where the mean size is within the margin. Agreement between methods doesn't show that they're right.", "quantities": [{"quantity": "activation energy in the easiest direction, in eV", "methods_and_checks": ["r²SCAN forms and saddles in the DFT code, from a learned potential's search, with the other methods as single points on those structures, scaled to their own lattices. They're at 0 K, with one defect in a small periodic cell. Each activation energy counts from the lowest state in its own cell, so a boundary that binds the mover can have a higher one than the crystal and still carry more. H, B, C, N and O were made to travel only as interstitials. This sort missed its lab check, of activation energies in metals. Differences between guests in one metal were off by 0.41 eV, or 148% of their measured size. Differences between metals' self-diffusion were off by 0.50 eV, or 54% of their measured size. Most guests' measurements are of the triple product, which includes segregation, and were compared with the route's top over the guest in the perfect crystal. The median of three of our higher-energy boundaries stood for a polycrystal. Each was taken in its easiest direction, though a real polycrystal needs the harder ones too."], "members": [{"member": "Ti (hcp)", "r²SCAN": 0.31, "PBEsol": 0.3, "RPBE": 0.31}, {"member": "Ru (hcp)", "r²SCAN": 0.48, "PBEsol": 0.55, "RPBE": 0.46}], "agreement": {"margin": 0.05, "all methods": {"on_each_member's_sign": {"agree": 2, "disagree": 0}, "on_each_pair's_order": {"agree": 1, "disagree": 0}}, "PBEsol against r²SCAN": {"on_each_member's_sign": {"agree": 2, "disagree": 0}, "on_each_pair's_order": {"agree": 1, "disagree": 0}, "mean_difference": 0.03, "mean_absolute_difference_as_percent_of_the_mean_size": 10.1, "mean_absolute_difference_in_changes_between_members_as_percent_of_their_mean_size": 47.1}, "RPBE against r²SCAN": {"on_each_member's_sign": {"agree": 2, "disagree": 0}, "on_each_pair's_order": {"agree": 1, "disagree": 0}, "mean_difference": -0.01, "mean_absolute_difference_as_percent_of_the_mean_size": 2.5, "mean_absolute_difference_in_changes_between_members_as_percent_of_their_mean_size": 11.8}}}, {"quantity": "segregation energy of the lowest state, in eV (negative where it's bound)", "methods_and_checks": ["r²SCAN forms and saddles in the DFT code, from a learned potential's search, with the other methods as single points on those structures, scaled to their own lattices. They're at 0 K, with one defect in a small periodic cell. Each activation energy counts from the lowest state in its own cell, so a boundary that binds the mover can have a higher one than the crystal and still carry more. H, B, C, N and O were made to travel only as interstitials. This sort missed its lab check, of activation energies in metals. Differences between guests in one metal were off by 0.41 eV, or 148% of their measured size. Differences between metals' self-diffusion were off by 0.50 eV, or 54% of their measured size. Most guests' measurements are of the triple product, which includes segregation, and were compared with the route's top over the guest in the perfect crystal. The median of three of our higher-energy boundaries stood for a polycrystal. Each was taken in its easiest direction, though a real polycrystal needs the harder ones too."], "members": [{"member": "Ti (hcp)", "r²SCAN": 0.0, "PBEsol": 0.17, "RPBE": 0.42}, {"member": "Ru (hcp)", "r²SCAN": 0.02, "PBEsol": 0.01, "RPBE": 0.01}], "agreement": {"margin": 0.05, "all methods": {"on_each_member's_sign": {"agree": 0, "disagree": 0, "too_close_to_tell": 2}, "on_each_pair's_order": {"agree": 0, "disagree": 0, "too_close_to_tell": 1}}, "PBEsol against r²SCAN": {"on_each_member's_sign": {"agree": 0, "disagree": 0, "too_close_to_tell": 2}, "on_each_pair's_order": {"agree": 0, "disagree": 0, "too_close_to_tell": 1}, "mean_difference": 0.08, "mean_absolute_difference_as_percent_of_the_mean_size": null, "mean_absolute_difference_in_changes_between_members_as_percent_of_their_mean_size": null}, "RPBE against r²SCAN": {"on_each_member's_sign": {"agree": 0, "disagree": 0, "too_close_to_tell": 2}, "on_each_pair's_order": {"agree": 0, "disagree": 0, "too_close_to_tell": 1}, "mean_difference": 0.205, "mean_absolute_difference_as_percent_of_the_mean_size": null, "mean_absolute_difference_in_changes_between_members_as_percent_of_their_mean_size": null}}}, {"quantity": "activation energy in the easiest direction less the perfect crystal's, in eV", "methods_and_checks": ["r²SCAN forms and saddles in the DFT code, from a learned potential's search, with the other methods as single points on those structures, scaled to their own lattices. They're at 0 K, with one defect in a small periodic cell. Each activation energy counts from the lowest state in its own cell, so a boundary that binds the mover can have a higher one than the crystal and still carry more. H, B, C, N and O were made to travel only as interstitials. This sort missed its lab check, of activation energies in metals. Differences between guests in one metal were off by 0.41 eV, or 148% of their measured size. Differences between metals' self-diffusion were off by 0.50 eV, or 54% of their measured size. Most guests' measurements are of the triple product, which includes segregation, and were compared with the route's top over the guest in the perfect crystal. The median of three of our higher-energy boundaries stood for a polycrystal. Each was taken in its easiest direction, though a real polycrystal needs the harder ones too."], "members": [{"member": "Ti (hcp)", "r²SCAN": -0.24, "PBEsol": -0.23, "RPBE": -0.15}, {"member": "Ru (hcp)", "r²SCAN": -0.04, "PBEsol": -0.03, "RPBE": -0.04}], "agreement": {"margin": 0.05, "all methods": {"on_each_member's_sign": {"agree": 1, "disagree": 0, "too_close_to_tell": 1}, "on_each_pair's_order": {"agree": 1, "disagree": 0}}, "PBEsol against r²SCAN": {"on_each_member's_sign": {"agree": 1, "disagree": 0, "too_close_to_tell": 1}, "on_each_pair's_order": {"agree": 1, "disagree": 0}, "mean_difference": 0.01, "mean_absolute_difference_as_percent_of_the_mean_size": 7.1, "mean_absolute_difference_in_changes_between_members_as_percent_of_their_mean_size": 0.0}, "RPBE against r²SCAN": {"on_each_member's_sign": {"agree": 1, "disagree": 0, "too_close_to_tell": 1}, "on_each_pair's_order": {"agree": 1, "disagree": 0}, "mean_difference": 0.045, "mean_absolute_difference_as_percent_of_the_mean_size": 32.1, "mean_absolute_difference_in_changes_between_members_as_percent_of_their_mean_size": 45.0}}}, {"quantity": "activation energy of that mover's dilute flux in the easiest direction less the perfect crystal's, in eV (with the segregation energy counted)", "methods_and_checks": ["r²SCAN forms and saddles in the DFT code, from a learned potential's search, with the other methods as single points on those structures, scaled to their own lattices. They're at 0 K, with one defect in a small periodic cell. Each activation energy counts from the lowest state in its own cell, so a boundary that binds the mover can have a higher one than the crystal and still carry more. H, B, C, N and O were made to travel only as interstitials. This sort missed its lab check, of activation energies in metals. Differences between guests in one metal were off by 0.41 eV, or 148% of their measured size. Differences between metals' self-diffusion were off by 0.50 eV, or 54% of their measured size. Most guests' measurements are of the triple product, which includes segregation, and were compared with the route's top over the guest in the perfect crystal. The median of three of our higher-energy boundaries stood for a polycrystal. Each was taken in its easiest direction, though a real polycrystal needs the harder ones too."], "members": [{"member": "Ti (hcp)", "r²SCAN": -0.23, "PBEsol": -0.07, "RPBE": 0.27}, {"member": "Ru (hcp)", "r²SCAN": -0.02, "PBEsol": -0.02, "RPBE": -0.03}], "agreement": {"margin": 0.05, "all methods": {"on_each_member's_sign": {"agree": 0, "disagree": 1, "too_close_to_tell": 1}, "on_each_pair's_order": {"agree": 0, "disagree": 1}}, "PBEsol against r²SCAN": {"on_each_member's_sign": {"agree": 1, "disagree": 0, "too_close_to_tell": 1}, "on_each_pair's_order": {"agree": 0, "disagree": 0, "too_close_to_tell": 1}, "mean_difference": 0.08, "mean_absolute_difference_as_percent_of_the_mean_size": 64.0, "mean_absolute_difference_in_changes_between_members_as_percent_of_their_mean_size": 76.2}, "RPBE against r²SCAN": {"on_each_member's_sign": {"agree": 0, "disagree": 1, "too_close_to_tell": 1}, "on_each_pair's_order": {"agree": 0, "disagree": 1}, "mean_difference": 0.245, "mean_absolute_difference_as_percent_of_the_mean_size": 204.0, "mean_absolute_difference_in_changes_between_members_as_percent_of_their_mean_size": 242.9}}}]}